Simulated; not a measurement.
{"formula": "SrZr3O4F6", "space_group": "Fm-3m", "property": "effective masses", "method": {"name": "r²SCAN without spin–orbit coupling or phonons, as the bare bands' conductivity masses, averaged over each edge's carriers at 300 K", "program": "The DFT code and BoltzTraP2 26.3.1"}, "notes": ["The distance to the next band is the least at one k-point, among the states within 0.1 eV of the edge.", "A density-of-states mass gives the effective density of states at 300 K, and can lie under the conductivity mass where a band isn't parabolic.", "Values are capped at 50 mₑ. A heavier mass is only rough, and the interpolation's noise can make it far too light.", "The remaining notes are on the crystal's structure and ground state.", "The gap in r²SCAN is typically 20 to 30% too narrow, by our tests."], "caution": "Some of these results are doubtful; see the notes after them.", "values": {"electron_mass_mₑ": "over 50", "electron_density_of_states_mass_mₑ": 23, "effective_density_of_conduction_states_at_300_K_per_cm3": 2.7e+21, "conduction_bottom_at": "X", "distance_to_the_next_conduction_band_eV": 0.02, "hole_mass_mₑ": "over 50", "hole_density_of_states_mass_mₑ": 27, "effective_density_of_valence_states_at_300_K_per_cm3": 3.5e+21, "valence_top_at": "W", "distance_to_the_next_valence_band_eV": 0.39}, "structure": {"cell": {"a": 10.927}, "sites": [["Sr", "8c", 0.25, 0.25, 0.25], ["Zr", "24e", 0.278, 0, 0], ["O", "32f", 0.3839, 0.3839, 0.3839], ["F", "48h", 0, 0.1646, 0.1646]], "relaxed_in": "r²SCAN", "starting_structure": "a guess, made by putting other elements into another crystal's structure, and relaxing or resizing it with learned potentials"}, "ground_state": {"method": "r²SCAN", "program": "dft", "energy_above_hull_meV_per_atom": 0, "magnetic_order": "none"}, "notes_on_the_results": {"notes": ["Electrons, whose edge lies at X: 64 mₑ in all directions. Their density-of-states mass, with all bands and valleys, is 22.7 mₑ. At the edge's own wavevector, the next band lies 0.18 eV higher. Among the states within 0.1 eV of the edge, that vertical distance falls to about 0.02 eV.", "The valence band comes within 0.02 eV of its top at X too.", "Holes, whose edge lies at W: 64 mₑ in all directions. Their band comes within 0.02 eV of that edge at X, where the gap counts as direct. Their density-of-states mass, with all bands and valleys, is 27.0 mₑ. At the edge's own wavevector, the next band lies 0.44 eV lower. Among the states within 0.1 eV of the edge, that vertical distance falls to about 0.39 eV."], "on_the_method": {"known_error": "We have no test on bands as narrow as its electrons' and holes', whose masses depend strongly on the functional, and whose real carriers often hop as small polarons."}}, "run_times": {"this_property": ["r²SCAN single point with band energies (28 atoms, 3×3×3 k-mesh, bands at 16 k-points): 15 s on 4 vCPUs (AMD EPYC).", "r²SCAN single point with band energies, 3 runs (28 atoms, 3×3×3 k-mesh): from 14 s (bands at 52 k-points) to 39 s (bands at 320 k-points) on 16 vCPUs (AMD EPYC), summing to 89 s.", "BoltzTraP2, band interpolation and Boltzmann transport (28 atoms, 13 bands, 44 irreducible k-points): 7 s on 4 vCPUs (Intel Xeon).", "Together these used 25 vCPU-minutes."]}}